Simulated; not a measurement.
{"series": "Reactions at a model of a lone silanol (silica, as Si(OH)(OSiH3)3), at its Si–OH: exchange", "what_changes": "the molecule", "about": "These values are gathered from the members' own records, and the series may have further members that aren't given here. A pair of members is compared in the methods that have both. The methods disagree on it if two put it in opposite orders, each by more than any stated margin, and it's otherwise too close to tell if one is within that margin. Signs are counted likewise. A percentage is null where the mean size is within the margin. Agreement between methods doesn't show that they're right.", "quantities": [{"quantity": "the reaction's enthalpy at 298 K, in kJ/mol", "methods_and_checks": ["Single points in def2-TZVPD in PySCF, on ωB97X-D3(BJ) structures (or in a few cases ωB97X-V's) that the learned potential OrbMol-v2 proposed, with harmonic thermal terms. Each is one reaction of free molecules in the gas, which was listed by rule, and the pair may react faster in another way. Against measurements on small molecules, ωB97M-V missed three of our five marks. Its reaction enthalpies are off by 7 kJ/mol on average (8%) in 27 cases with no transition metal, which passed, and by 20 (24%) in 14 with one, which missed. Its 16 rates of abstraction are off threefold on average, which passed. Its 12 other rates are off twentyfold, and their changes between like cases by 106%, which missed. The worst are its only two of transition metals: Ti(NMe2)4 with NH3 is ten million times too slow, for no known reason, and Fe(CO)4 with H2, which changes spin, 20,000 times too fast. Its 20 activation energies are off by 7 kJ/mol (42%), which missed. In that order CCSD(T), which lacks that Ti case, is off by 6%, 16%, elevenfold, eightfold and 21%. Four more cases have no calculated rate. Nearly all the rates are of silanes and germanes, and none is of Mo, W, Ru, Rh or Ir, nor of an exchange between centres, a silylation, an addition to an oxo or a transfer of O. The second reactant is a small molecule that stands for one site of a surface, and its other groups only cap the bonds that would go on into the solid. It's free in the gas, so it lacks the solid's stiffness, crowding and neighbouring sites, and a cap that bends round and binds can set a value or a trend. Each molecule is taken as a monomer, though some dimerise, as many of Al's do. No site's model was checked against a measurement on a surface. So a small difference between two sites may be chance."], "members": [{"member": "Al(CH3)3 + Si(OH)(OSiH3)3 → Al(CH3)2(OH) + Si(CH3)(OSiH3)3", "ωB97M-V": -41.3, "PW6B95-D3(BJ)": -43.3, "PBE0-D3(BJ)": -41.4, "r²SCAN-D4": -40.6}, {"member": "Al(CH3CH(CH3)O)(CH3)2 + Si(OH)(OSiH3)3 → Al(CH3)2(OH) + Si(OSiH3)3(OCH(CH3)2)", "ωB97M-V": -9.0, "PW6B95-D3(BJ)": -8.9, "PBE0-D3(BJ)": -8.0, "r²SCAN-D4": -7.3}, {"member": "Al(CH3CH(CH3)O)(CH3)2 + Si(OH)(OSiH3)3 → Al(CH3CH(CH3)O)(CH3)(OH) + Si(CH3)(OSiH3)3", "ωB97M-V": -34.6, "PW6B95-D3(BJ)": -37.7, "PBE0-D3(BJ)": -35.1, "r²SCAN-D4": -34.1}, {"member": "C6H5NH2 + Si(OH)(OSiH3)3 → H2O + Si(OSiH3)3(NHC6H5)", "ωB97M-V": 34.1, "PW6B95-D3(BJ)": 31.8, "PBE0-D3(BJ)": 31.0, "r²SCAN-D4": 37.8}, {"member": "CH3C(O)OH + Si(OH)(OSiH3)3 → H2O + Si(OSiH3)3(OC(O)(CH3))", "ωB97M-V": -3.5, "PW6B95-D3(BJ)": -4.3, "PBE0-D3(BJ)": 0.4, "r²SCAN-D4": 0.1}, {"member": "CH3CH2OH + Si(OH)(OSiH3)3 → H2O + Si(OSiH3)3(OCH2CH3)", "ωB97M-V": -7.6, "PW6B95-D3(BJ)": -7.4, "PBE0-D3(BJ)": -6.9, "r²SCAN-D4": -6.0}, {"member": "CH3CH2SH + Si(OH)(OSiH3)3 → H2O + Si(OSiH3)3(SCH2CH3)", "ωB97M-V": 53.1, "PW6B95-D3(BJ)": 48.8, "PBE0-D3(BJ)": 43.0, "r²SCAN-D4": 52.8}, {"member": "CoCp(CO)2 + Si(OH)(OSiH3)3 → Co(OH)(CO)2 + Si(OSiH3)3(cyclo[CHCHCHCHCH]) (Cp is cyclopentadienyl, C5H5) (Co(OH)(CO)2 as a triplet)", "note": "Its own record has doubts.", "ωB97M-V": 213.8, "PW6B95-D3(BJ)": 223.2, "PBE0-D3(BJ)": 215.6, "r²SCAN-D4": 264.1}, {"member": "CoCp2 + Si(OH)(OSiH3)3 → CoCp(OH) + Si(OSiH3)3(cyclo[CHCHCHCHCH]) (Cp is cyclopentadienyl, C5H5) (CoCp(OH) as a quartet)", "note": "Its own record has doubts.", "ωB97M-V": 171.4, "PW6B95-D3(BJ)": 183.8, "PBE0-D3(BJ)": 166.3, "r²SCAN-D4": 218.2}, {"member": "HCl + Si(OH)(OSiH3)3 → H2O + SiCl(OSiH3)3", "ωB97M-V": 13.7, "PW6B95-D3(BJ)": 12.2, "PBE0-D3(BJ)": 8.3, "r²SCAN-D4": 13.7}, {"member": "HF + Si(OH)(OSiH3)3 → H2O + SiF(OSiH3)3", "ωB97M-V": -38.9, "PW6B95-D3(BJ)": -41.1, "PBE0-D3(BJ)": -38.1, "r²SCAN-D4": -40.6}, {"member": "HN(CH3)2 + Si(OH)(OSiH3)3 → H2O + Si(OSiH3)3(N(CH3)2)", "ωB97M-V": 38.4, "PW6B95-D3(BJ)": 39.4, "PBE0-D3(BJ)": 35.5, "r²SCAN-D4": 42.2}, {"member": "Hf(CH3)2Cp2 + Si(OH)(OSiH3)3 → Hf(CH3)2Cp(OH) + Si(OSiH3)3(cyclo[CHCHCHCHCH]) (Cp is cyclopentadienyl, C5H5)", "ωB97M-V": 102.6, "PW6B95-D3(BJ)": 110.3, "PBE0-D3(BJ)": 97.1, "r²SCAN-D4": 95.6}, {"member": "Hf(CH3)2Cp2 + Si(OH)(OSiH3)3 → Hf(CH3)Cp2(OH) + Si(CH3)(OSiH3)3 (Cp is cyclopentadienyl, C5H5)", "ωB97M-V": -51.9, "PW6B95-D3(BJ)": -54.9, "PBE0-D3(BJ)": -54.0, "r²SCAN-D4": -54.8}, {"member": "HfCl4 + Si(OH)(OSiH3)3 → Hf(OH)Cl3 + SiCl(OSiH3)3", "note": "Its own record has doubts.", "ωB97M-V": 21.4, "PW6B95-D3(BJ)": 25.1, "PBE0-D3(BJ)": 24.0, "r²SCAN-D4": 26.1}, {"member": "HfCpCl3 + Si(OH)(OSiH3)3 → Hf(OH)Cl3 + Si(OSiH3)3(cyclo[CHCHCHCHCH]) (Cp is cyclopentadienyl, C5H5)", "ωB97M-V": 110.6, "PW6B95-D3(BJ)": 116.5, "PBE0-D3(BJ)": 107.5, "r²SCAN-D4": 104.3}, {"member": "HfCpCl3 + Si(OH)(OSiH3)3 → HfCp(OH)Cl2 + SiCl(OSiH3)3 (Cp is cyclopentadienyl, C5H5)", "ωB97M-V": 38.5, "PW6B95-D3(BJ)": 41.5, "PBE0-D3(BJ)": 40.6, "r²SCAN-D4": 40.0}, {"member": "HfI4 + Si(OH)(OSiH3)3 → Hf(OH)I3 + SiI(OSiH3)3", "ωB97M-V": 23.4, "PW6B95-D3(BJ)": 31.9, "PBE0-D3(BJ)": 28.6, "r²SCAN-D4": 30.3}, {"member": "MoCl5 + Si(OH)(OSiH3)3 → Mo(OH)Cl4 + SiCl(OSiH3)3", "ωB97M-V": -0.4, "PW6B95-D3(BJ)": 9.4, "PBE0-D3(BJ)": 5.0, "r²SCAN-D4": 4.0}, {"member": "MoH2Cp2 + Si(OH)(OSiH3)3 → MoH2Cp(OH) + Si(OSiH3)3(cyclo[CHCHCHCHCH]) (Cp is cyclopentadienyl, C5H5)", "note": "Its own record has doubts.", "ωB97M-V": 238.4, "PW6B95-D3(BJ)": 245.3, "PBE0-D3(BJ)": 238.6, "r²SCAN-D4": 230.0}, {"member": "MoH2Cp2 + Si(OH)(OSiH3)3 → MoHCp2(OH) + SiH(OSiH3)3 (Cp is cyclopentadienyl, C5H5)", "ωB97M-V": 148.9, "PW6B95-D3(BJ)": 140.3, "PBE0-D3(BJ)": 146.9, "r²SCAN-D4": 139.8}, {"member": "MoO2Br2 + Si(OH)(OSiH3)3 → MoO2(OH)Br + SiBr(OSiH3)3", "ωB97M-V": 41.9, "PW6B95-D3(BJ)": 47.8, "PBE0-D3(BJ)": 43.5, "r²SCAN-D4": 45.6}, {"member": "MoOCl4 + Si(OH)(OSiH3)3 → MoO(OH)Cl3 + SiCl(OSiH3)3", "ωB97M-V": 10.9, "PW6B95-D3(BJ)": 20.3, "PBE0-D3(BJ)": 16.3, "r²SCAN-D4": 16.7}, {"member": "MoOF4 + Si(OH)(OSiH3)3 → MoO(OH)F3 + SiF(OSiH3)3", "ωB97M-V": -16.4, "PW6B95-D3(BJ)": -21.7, "PBE0-D3(BJ)": -18.7, "r²SCAN-D4": -15.7}, {"member": "NH3 + Si(OH)(OSiH3)3 → H2O + Si(NH2)(OSiH3)3", "ωB97M-V": 42.6, "PW6B95-D3(BJ)": 43.5, "PBE0-D3(BJ)": 39.9, "r²SCAN-D4": 45.5}, {"member": "Ru(C2H5)Cp(CO)2 + Si(OH)(OSiH3)3 → Ru(C2H5)(OH)(CO)2 + Si(OSiH3)3(cyclo[CHCHCHCHCH]) (Cp is cyclopentadienyl, C5H5)", "ωB97M-V": 273.5, "PW6B95-D3(BJ)": 264.1, "PBE0-D3(BJ)": 256.7, "r²SCAN-D4": 247.4}, {"member": "Ru(C2H5)Cp(CO)2 + Si(OH)(OSiH3)3 → RuCp(OH)(CO)2 + Si(OSiH3)3(CH2CH3) (Cp is cyclopentadienyl, C5H5)", "ωB97M-V": 130.2, "PW6B95-D3(BJ)": 127.8, "PBE0-D3(BJ)": 129.2, "r²SCAN-D4": 127.9}, {"member": "Ru(cyclo[CHCHCHCHN])(EtCp) + Si(OH)(OSiH3)3 → Ru(EtCp)(OH) + Si(OSiH3)3(cyclo[NCHCHCHCH]) (EtCp is ethylcyclopentadienyl, C7H9)", "ωB97M-V": 220.4, "PW6B95-D3(BJ)": 220.4, "PBE0-D3(BJ)": 212.8, "r²SCAN-D4": 203.8}, {"member": "Ru(cyclo[CHCHCHCHN])(EtCp) + Si(OH)(OSiH3)3 → Ru(cyclo[CHCHCHCHN])(OH) + Si(OSiH3)3(cyclo[C(CH2CH3)CHCHCHCH]) (EtCp is ethylcyclopentadienyl, C7H9)", "ωB97M-V": 365.9, "PW6B95-D3(BJ)": 369.8, "PBE0-D3(BJ)": 360.6, "r²SCAN-D4": 354.1}, {"member": "RuCp2 + Si(OH)(OSiH3)3 → RuCp(OH) + Si(OSiH3)3(cyclo[CHCHCHCHCH]) (Cp is cyclopentadienyl, C5H5)", "ωB97M-V": 352.2, "PW6B95-D3(BJ)": 353.1, "PBE0-D3(BJ)": 346.4, "r²SCAN-D4": 340.2}, {"member": "Si(CH3)2(N(CH3)2)2 + Si(OH)(OSiH3)3 → Si(OH)(CH3)2(N(CH3)2) + Si(OSiH3)3(N(CH3)2)", "ωB97M-V": -4.9, "PW6B95-D3(BJ)": -5.4, "PBE0-D3(BJ)": -5.0, "r²SCAN-D4": -4.9}, {"member": "Si(CH3)3(N(CH3)2) + Si(OH)(OSiH3)3 → Si(OH)(CH3)3 + Si(OSiH3)3(N(CH3)2)", "note": "Its own record has doubts.", "ωB97M-V": -7.2, "PW6B95-D3(BJ)": -8.4, "PBE0-D3(BJ)": -7.8, "r²SCAN-D4": -7.1}, {"member": "Si(CH3)3(NHSi(CH3)3) + Si(OH)(OSiH3)3 → Si(OH)(CH3)3 + Si(CH3)3(NHSi(OSiH3)3)", "ωB97M-V": -10.0, "PW6B95-D3(BJ)": -10.9, "PBE0-D3(BJ)": -11.2, "r²SCAN-D4": -9.8}, {"member": "Si(CH3)3(OCH3) + Si(OH)(OSiH3)3 → Si(OH)(CH3)3 + Si(OCH3)(OSiH3)3", "note": "Its own record has doubts.", "ωB97M-V": -1.1, "PW6B95-D3(BJ)": -1.2, "PBE0-D3(BJ)": -1.1, "r²SCAN-D4": -1.2}, {"member": "Si(OCH3)3(CH2CH2CH3) + Si(OH)(OSiH3)3 → Si(OH)(OCH3)2(CH2CH2CH3) + Si(OCH3)(OSiH3)3", "note": "Its own record has doubts.", "ωB97M-V": -4.6, "PW6B95-D3(BJ)": -3.0, "PBE0-D3(BJ)": -5.3, "r²SCAN-D4": -5.6}, {"member": "SiCl(CH3)3 + Si(OH)(OSiH3)3 → Si(OH)(CH3)3 + SiCl(OSiH3)3", "note": "Its own record has doubts.", "ωB97M-V": 23.2, "PW6B95-D3(BJ)": 23.4, "PBE0-D3(BJ)": 24.0, "r²SCAN-D4": 23.4}, {"member": "SiCl3(CH2CH2CH3) + Si(OH)(OSiH3)3 → SiCl2(OH)(CH2CH2CH3) + SiCl(OSiH3)3", "note": "Its own record has doubts.", "ωB97M-V": -3.6, "PW6B95-D3(BJ)": -3.0, "PBE0-D3(BJ)": -3.0, "r²SCAN-D4": -3.7}, {"member": "WCl5 + Si(OH)(OSiH3)3 → W(OH)Cl4 + SiCl(OSiH3)3", "note": "Its own record has doubts.", "ωB97M-V": -5.5, "PW6B95-D3(BJ)": 3.4, "PBE0-D3(BJ)": -0.3, "r²SCAN-D4": -0.5}, {"member": "WF6 + Si(OH)(OSiH3)3 → W(OH)F5 + SiF(OSiH3)3", "note": "Its own record has doubts.", "ωB97M-V": -21.4, "PW6B95-D3(BJ)": -27.3, "PBE0-D3(BJ)": -23.0, "r²SCAN-D4": -18.7}], "agreement": {"margin": 4.0, "all methods": {"on_each_member's_sign": {"agree": 33, "disagree": 0, "too_close_to_tell": 6}, "on_each_pair's_order": {"agree": 679, "disagree": 5, "too_close_to_tell": 57}}, "PW6B95-D3(BJ) against ωB97M-V": {"on_each_member's_sign": {"agree": 33, "disagree": 0, "too_close_to_tell": 6}, "on_each_pair's_order": {"agree": 689, "disagree": 1, "too_close_to_tell": 51}, "mean_difference": 1.22, "mean_absolute_difference_as_percent_of_the_mean_size": 5.3, "mean_absolute_difference_in_changes_between_members_as_percent_of_their_mean_size": 5.3}, "PBE0-D3(BJ) against ωB97M-V": {"on_each_member's_sign": {"agree": 34, "disagree": 0, "too_close_to_tell": 5}, "on_each_pair's_order": {"agree": 688, "disagree": 0, "too_close_to_tell": 53}, "mean_difference": -1.24, "mean_absolute_difference_as_percent_of_the_mean_size": 4.2, "mean_absolute_difference_in_changes_between_members_as_percent_of_their_mean_size": 4.2}, "r²SCAN-D4 against ωB97M-V": {"on_each_member's_sign": {"agree": 34, "disagree": 0, "too_close_to_tell": 5}, "on_each_pair's_order": {"agree": 688, "disagree": 4, "too_close_to_tell": 49}, "mean_difference": 1.17, "mean_absolute_difference_as_percent_of_the_mean_size": 8.8, "mean_absolute_difference_in_changes_between_members_as_percent_of_their_mean_size": 10.0}}}, {"quantity": "the enthalpy of the fastest path's highest saddle over the free reactants at 298 K, in kJ/mol", "methods_and_checks": ["Single points in def2-TZVPD in PySCF, on ωB97X-D3(BJ) structures (or in a few cases ωB97X-V's) that the learned potential OrbMol-v2 proposed, with harmonic thermal terms. Each is one reaction of free molecules in the gas, which was listed by rule, and the pair may react faster in another way. Against measurements on small molecules, ωB97M-V missed three of our five marks. Its reaction enthalpies are off by 7 kJ/mol on average (8%) in 27 cases with no transition metal, which passed, and by 20 (24%) in 14 with one, which missed. Its 16 rates of abstraction are off threefold on average, which passed. Its 12 other rates are off twentyfold, and their changes between like cases by 106%, which missed. The worst are its only two of transition metals: Ti(NMe2)4 with NH3 is ten million times too slow, for no known reason, and Fe(CO)4 with H2, which changes spin, 20,000 times too fast. Its 20 activation energies are off by 7 kJ/mol (42%), which missed. In that order CCSD(T), which lacks that Ti case, is off by 6%, 16%, elevenfold, eightfold and 21%. Four more cases have no calculated rate. Nearly all the rates are of silanes and germanes, and none is of Mo, W, Ru, Rh or Ir, nor of an exchange between centres, a silylation, an addition to an oxo or a transfer of O. The second reactant is a small molecule that stands for one site of a surface, and its other groups only cap the bonds that would go on into the solid. It's free in the gas, so it lacks the solid's stiffness, crowding and neighbouring sites, and a cap that bends round and binds can set a value or a trend. Each molecule is taken as a monomer, though some dimerise, as many of Al's do. No site's model was checked against a measurement on a surface. So a small difference between two sites may be chance."], "members": [{"member": "Al(CH3)3 + Si(OH)(OSiH3)3 → Al(CH3)2(OH) + Si(CH3)(OSiH3)3", "ωB97M-V": 13.1, "PW6B95-D3(BJ)": 8.3, "PBE0-D3(BJ)": 10.5, "r²SCAN-D4": 10.7}, {"member": "Al(CH3CH(CH3)O)(CH3)2 + Si(OH)(OSiH3)3 → Al(CH3)2(OH) + Si(OSiH3)3(OCH(CH3)2)", "note": "Its path has no saddle, so no barrier was found beyond the reaction's own enthalpy."}, {"member": "Al(CH3CH(CH3)O)(CH3)2 + Si(OH)(OSiH3)3 → Al(CH3CH(CH3)O)(CH3)(OH) + Si(CH3)(OSiH3)3", "ωB97M-V": 16.6, "PW6B95-D3(BJ)": 10.4, "PBE0-D3(BJ)": 12.8, "r²SCAN-D4": 14.5}, {"member": "C6H5NH2 + Si(OH)(OSiH3)3 → H2O + Si(OSiH3)3(NHC6H5)", "ωB97M-V": 107.3, "PW6B95-D3(BJ)": 110.3, "PBE0-D3(BJ)": 102.2, "r²SCAN-D4": 105.4}, {"member": "CH3C(O)OH + Si(OH)(OSiH3)3 → H2O + Si(OSiH3)3(OC(O)(CH3))", "ωB97M-V": 21.9, "PW6B95-D3(BJ)": 22.1, "PBE0-D3(BJ)": 19.6, "r²SCAN-D4": 16.1}, {"member": "CH3CH2OH + Si(OH)(OSiH3)3 → H2O + Si(OSiH3)3(OCH2CH3)", "ωB97M-V": 67.3, "PW6B95-D3(BJ)": 67.7, "PBE0-D3(BJ)": 65.1, "r²SCAN-D4": 61.8}, {"member": "CH3CH2SH + Si(OH)(OSiH3)3 → H2O + Si(OSiH3)3(SCH2CH3)", "ωB97M-V": 136.0, "PW6B95-D3(BJ)": 131.0, "PBE0-D3(BJ)": 120.2, "r²SCAN-D4": 123.9}, {"member": "CoCp(CO)2 + Si(OH)(OSiH3)3 → Co(OH)(CO)2 + Si(OSiH3)3(cyclo[CHCHCHCHCH]) (Cp is cyclopentadienyl, C5H5) (Co(OH)(CO)2 as a triplet)", "note": "The highest saddle is also held by another of the model's groups (Co–O 2.25 Å, order 0.19). Unless that is a neighbouring group of the site itself, a surface may not offer it, so the saddle may lie too low. Its own record has other doubts.", "ωB97M-V": 136.6, "PW6B95-D3(BJ)": 141.0, "PBE0-D3(BJ)": 146.9, "r²SCAN-D4": 193.8}, {"member": "HCl + Si(OH)(OSiH3)3 → H2O + SiCl(OSiH3)3", "ωB97M-V": 76.8, "PW6B95-D3(BJ)": 74.5, "PBE0-D3(BJ)": 73.0, "r²SCAN-D4": 75.8}, {"member": "HF + Si(OH)(OSiH3)3 → H2O + SiF(OSiH3)3", "ωB97M-V": 58.8, "PW6B95-D3(BJ)": 59.8, "PBE0-D3(BJ)": 61.4, "r²SCAN-D4": 51.7}, {"member": "HN(CH3)2 + Si(OH)(OSiH3)3 → H2O + Si(OSiH3)3(N(CH3)2)", "note": "The highest saddle is also held by another of the model's groups (O–Si 2.00 Å, order 0.52). Unless that is a neighbouring group of the site itself, a surface may not offer it, so the saddle may lie too low.", "ωB97M-V": 85.1, "PW6B95-D3(BJ)": 86.5, "PBE0-D3(BJ)": 85.5, "r²SCAN-D4": 87.3}, {"member": "Hf(CH3)2Cp2 + Si(OH)(OSiH3)3 → Hf(CH3)Cp2(OH) + Si(CH3)(OSiH3)3 (Cp is cyclopentadienyl, C5H5)", "ωB97M-V": 46.7, "PW6B95-D3(BJ)": 34.8, "PBE0-D3(BJ)": 50.8, "r²SCAN-D4": 54.8}, {"member": "HfCl4 + Si(OH)(OSiH3)3 → Hf(OH)Cl3 + SiCl(OSiH3)3", "note": "The highest saddle is also held by another of the model's groups (Hf–O 2.25 Å, order 0.38). Unless that is a neighbouring group of the site itself, a surface may not offer it, so the saddle may lie too low. Its own record has other doubts.", "ωB97M-V": 1.9, "PW6B95-D3(BJ)": -1.8, "PBE0-D3(BJ)": 11.2, "r²SCAN-D4": 19.1}, {"member": "HfCpCl3 + Si(OH)(OSiH3)3 → Hf(OH)Cl3 + Si(OSiH3)3(cyclo[CHCHCHCHCH]) (Cp is cyclopentadienyl, C5H5)", "note": "The highest saddle is also held by another of the model's groups (Hf–O 2.28 Å, order 0.33). Unless that is a neighbouring group of the site itself, a surface may not offer it, so the saddle may lie too low.", "ωB97M-V": 104.3, "PW6B95-D3(BJ)": 100.2, "PBE0-D3(BJ)": 103.0, "r²SCAN-D4": 102.8}, {"member": "HfCpCl3 + Si(OH)(OSiH3)3 → HfCp(OH)Cl2 + SiCl(OSiH3)3 (Cp is cyclopentadienyl, C5H5)", "note": "The highest saddle is also held by another of the model's groups (Hf–O 2.29 Å, order 0.33). Unless that is a neighbouring group of the site itself, a surface may not offer it, so the saddle may lie too low.", "ωB97M-V": 20.3, "PW6B95-D3(BJ)": 12.1, "PBE0-D3(BJ)": 30.3, "r²SCAN-D4": 37.4}, {"member": "HfI4 + Si(OH)(OSiH3)3 → Hf(OH)I3 + SiI(OSiH3)3", "note": "The highest saddle is also held by another of the model's groups (Hf–O 2.25 Å, order 0.36). Unless that is a neighbouring group of the site itself, a surface may not offer it, so the saddle may lie too low.", "ωB97M-V": 11.4, "PW6B95-D3(BJ)": 2.0, "PBE0-D3(BJ)": 17.2, "r²SCAN-D4": 35.2}, {"member": "MoCl5 + Si(OH)(OSiH3)3 → Mo(OH)Cl4 + SiCl(OSiH3)3", "ωB97M-V": 32.8, "PW6B95-D3(BJ)": 30.6, "PBE0-D3(BJ)": 34.2, "r²SCAN-D4": 37.6}, {"member": "MoH2Cp2 + Si(OH)(OSiH3)3 → MoHCp2(OH) + SiH(OSiH3)3 (Cp is cyclopentadienyl, C5H5)", "ωB97M-V": 179.4, "PW6B95-D3(BJ)": 166.6, "PBE0-D3(BJ)": 175.0, "r²SCAN-D4": 173.3}, {"member": "MoO2Br2 + Si(OH)(OSiH3)3 → MoO2(OH)Br + SiBr(OSiH3)3", "ωB97M-V": 71.2, "PW6B95-D3(BJ)": 73.0, "PBE0-D3(BJ)": 74.2, "r²SCAN-D4": 81.4}, {"member": "MoOCl4 + Si(OH)(OSiH3)3 → MoO(OH)Cl3 + SiCl(OSiH3)3", "ωB97M-V": 47.8, "PW6B95-D3(BJ)": 44.9, "PBE0-D3(BJ)": 50.5, "r²SCAN-D4": 53.4}, {"member": "MoOF4 + Si(OH)(OSiH3)3 → MoO(OH)F3 + SiF(OSiH3)3", "ωB97M-V": 6.1, "PW6B95-D3(BJ)": 2.7, "PBE0-D3(BJ)": 13.7, "r²SCAN-D4": 9.6}, {"member": "NH3 + Si(OH)(OSiH3)3 → H2O + Si(NH2)(OSiH3)3", "note": "The highest saddle is also held by another of the model's groups (O–Si 2.03 Å, order 0.48). Unless that is a neighbouring group of the site itself, a surface may not offer it, so the saddle may lie too low.", "ωB97M-V": 123.5, "PW6B95-D3(BJ)": 121.9, "PBE0-D3(BJ)": 119.7, "r²SCAN-D4": 121.9}, {"member": "Ru(C2H5)Cp(CO)2 + Si(OH)(OSiH3)3 → Ru(C2H5)(OH)(CO)2 + Si(OSiH3)3(cyclo[CHCHCHCHCH]) (Cp is cyclopentadienyl, C5H5)", "note": "The highest saddle is also held by another of the model's groups (Ru–O 2.32 Å, order 0.15). Unless that is a neighbouring group of the site itself, a surface may not offer it, so the saddle may lie too low.", "ωB97M-V": 171.2, "PW6B95-D3(BJ)": 176.3, "PBE0-D3(BJ)": 175.2, "r²SCAN-D4": 161.8}, {"member": "Ru(C2H5)Cp(CO)2 + Si(OH)(OSiH3)3 → RuCp(OH)(CO)2 + Si(OSiH3)3(CH2CH3) (Cp is cyclopentadienyl, C5H5)", "ωB97M-V": 215.0, "PW6B95-D3(BJ)": 212.9, "PBE0-D3(BJ)": 224.6, "r²SCAN-D4": 228.9}, {"member": "RuCp2 + Si(OH)(OSiH3)3 → RuCp(OH) + Si(OSiH3)3(cyclo[CHCHCHCHCH]) (Cp is cyclopentadienyl, C5H5)", "note": "The highest saddle is also held by another of the model's groups (Ru–O 2.27 Å, order 0.18). Unless that is a neighbouring group of the site itself, a surface may not offer it, so the saddle may lie too low.", "ωB97M-V": 261.0, "PW6B95-D3(BJ)": 268.9, "PBE0-D3(BJ)": 263.9, "r²SCAN-D4": 251.3}, {"member": "Si(CH3)2(N(CH3)2)2 + Si(OH)(OSiH3)3 → Si(OH)(CH3)2(N(CH3)2) + Si(OSiH3)3(N(CH3)2)", "ωB97M-V": 63.7, "PW6B95-D3(BJ)": 60.5, "PBE0-D3(BJ)": 69.4, "r²SCAN-D4": 70.9}, {"member": "Si(CH3)3(N(CH3)2) + Si(OH)(OSiH3)3 → Si(OH)(CH3)3 + Si(OSiH3)3(N(CH3)2)", "note": "Its own record has doubts.", "ωB97M-V": 61.6, "PW6B95-D3(BJ)": 59.3, "PBE0-D3(BJ)": 65.5, "r²SCAN-D4": 68.4}, {"member": "Si(CH3)3(NHSi(CH3)3) + Si(OH)(OSiH3)3 → Si(OH)(CH3)3 + Si(CH3)3(NHSi(OSiH3)3)", "ωB97M-V": 84.5, "PW6B95-D3(BJ)": 78.3, "PBE0-D3(BJ)": 83.0, "r²SCAN-D4": 90.4}, {"member": "Si(CH3)3(OCH3) + Si(OH)(OSiH3)3 → Si(OH)(CH3)3 + Si(OCH3)(OSiH3)3", "note": "Its own record has doubts.", "ωB97M-V": 62.6, "PW6B95-D3(BJ)": 60.9, "PBE0-D3(BJ)": 67.0, "r²SCAN-D4": 67.9}, {"member": "Si(OCH3)3(CH2CH2CH3) + Si(OH)(OSiH3)3 → Si(OH)(OCH3)2(CH2CH2CH3) + Si(OCH3)(OSiH3)3", "note": "Its own record has doubts.", "ωB97M-V": 49.1, "PW6B95-D3(BJ)": 42.7, "PBE0-D3(BJ)": 54.7, "r²SCAN-D4": 53.9}, {"member": "SiCl(CH3)3 + Si(OH)(OSiH3)3 → Si(OH)(CH3)3 + SiCl(OSiH3)3", "note": "Its own record has doubts.", "ωB97M-V": 89.7, "PW6B95-D3(BJ)": 87.1, "PBE0-D3(BJ)": 94.2, "r²SCAN-D4": 96.0}, {"member": "SiCl3(CH2CH2CH3) + Si(OH)(OSiH3)3 → SiCl2(OH)(CH2CH2CH3) + SiCl(OSiH3)3", "note": "Its own record has doubts.", "ωB97M-V": 69.4, "PW6B95-D3(BJ)": 65.3, "PBE0-D3(BJ)": 72.4, "r²SCAN-D4": 77.3}, {"member": "WCl5 + Si(OH)(OSiH3)3 → W(OH)Cl4 + SiCl(OSiH3)3", "note": "Its own record has doubts.", "ωB97M-V": 18.3, "PW6B95-D3(BJ)": 17.9, "PBE0-D3(BJ)": 21.2, "r²SCAN-D4": 25.8}, {"member": "WF6 + Si(OH)(OSiH3)3 → W(OH)F5 + SiF(OSiH3)3", "note": "Its own record has doubts.", "ωB97M-V": 52.7, "PW6B95-D3(BJ)": 47.6, "PBE0-D3(BJ)": 60.5, "r²SCAN-D4": 53.1}], "agreement": {"margin": 4.0, "all methods": {"on_each_member's_sign": {"agree": 30, "disagree": 0, "too_close_to_tell": 3}, "on_each_pair's_order": {"agree": 469, "disagree": 17, "too_close_to_tell": 42}}, "PW6B95-D3(BJ) against ωB97M-V": {"on_each_member's_sign": {"agree": 30, "disagree": 0, "too_close_to_tell": 3}, "on_each_pair's_order": {"agree": 496, "disagree": 1, "too_close_to_tell": 31}, "mean_difference": -2.65, "mean_absolute_difference_as_percent_of_the_mean_size": 5.4, "mean_absolute_difference_in_changes_between_members_as_percent_of_their_mean_size": 7.6}, "PBE0-D3(BJ) against ωB97M-V": {"on_each_member's_sign": {"agree": 32, "disagree": 0, "too_close_to_tell": 1}, "on_each_pair's_order": {"agree": 485, "disagree": 1, "too_close_to_tell": 42}, "mean_difference": 1.97, "mean_absolute_difference_as_percent_of_the_mean_size": 6.2, "mean_absolute_difference_in_changes_between_members_as_percent_of_their_mean_size": 9.1}, "r²SCAN-D4 against ωB97M-V": {"on_each_member's_sign": {"agree": 32, "disagree": 0, "too_close_to_tell": 1}, "on_each_pair's_order": {"agree": 480, "disagree": 11, "too_close_to_tell": 37}, "mean_difference": 4.53, "mean_absolute_difference_as_percent_of_the_mean_size": 11.0, "mean_absolute_difference_in_changes_between_members_as_percent_of_their_mean_size": 18.3}}}]}